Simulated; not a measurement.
{"material": "amorphous Ge₁₈Sb₉Se₇₃", "family": "chalcogenide glasses", "design": {"Ge": 18, "As": 0, "Sb": 9, "Si": 0, "Ga": 0, "chalcogens": {"Se": 100}}, "nominal_atomic_percent": {"Ge": 18, "Sb": 9, "Se": 73.0}, "method": "One small cell of this glass, which a learned potential quenched from the melt. r²SCAN-D3 in the DFT code relaxed the atoms without spin, in a cell whose volume the potential had set, and HSE06 was run on the result. A gap lies between a cell's highest filled and lowest empty levels at Γ. The gap without tail states leaves about four orbitals per hundred atoms out of each band. The formation energy is from the elements' crystals, with no correction. The quench is many orders of magnitude faster than any real melt's, and the glass has no hydrogen or pores, so a deposited film may be denser or lighter. This composition may crystallise or unmix when it is really melted. In tests r²SCAN-D3 lowered the potential's resting cells by 20 to 75 meV/atom, so the potential's structures are approximate.", "check_against_measurements": "None of these values has been checked against measurements.", "atoms_in_the_cell": {"Ge": 15, "Sb": 6, "Se": 58}, "shows_crystalline_order": false, "formation_energy_ev_per_atom": -0.134, "relaxation": {"converged": true, "steps": 46, "energy_change_ev": -2.931, "largest_force_left_ev_per_angstrom": 0.044}, "structure_from_the_learned_potential": {"cubic_cell_side_angstrom": 13.591, "positions_angstrom": {"Ge": [[4.76, 5.113, 7.174], [8.886, 10.271, 5.286], [0.385, 1.512, 6.215], [3.901, 6.316, 2.103], [8.47, 1.93, 10.919], [11.088, 6.21, 0.842], [0.867, 4.983, 6.266], [6.49, 3.653, 9.305], [10.008, 13.469, 12.606], [5.123, 10.882, 5.791], [5.296, 9.864, 8.758], [13.244, 13.555, 11.045], [3.642, 13.244, 3.347], [9.008, 9.324, 8.687], [9.423, 2.604, 3.552]], "Sb": [[1.179, 12.237, 8.383], [6.91, 0.437, 3.506], [1.571, 8.712, 1.947], [10.939, 13.355, 5.065], [1.076, 2.998, 13.097], [4.046, 7.945, 12.13]], "Se": [[8.928, 13.221, 10.5], [12.628, 8.683, 9.043], [4.105, 8.45, 3.04], [7.143, 9.363, 10.164], [1.588, 6.141, 1.556], [7.462, 2.66, 2.201], [3.315, 9.4, 9.912], [4.342, 4.574, 3.699], [5.255, 12.089, 7.842], [6.251, 2.611, 11.424], [8.494, 1.748, 5.558], [5.531, 10.096, 13.191], [13.293, 2.335, 10.999], [5.305, 8.685, 6.684], [2.217, 6.021, 11.161], [10.517, 4.688, 3.861], [9.87, 2.228, 12.825], [5.927, 5.552, 5.118], [4.771, 1.153, 4.784], [2.678, 6.255, 7.155], [11.944, 2.5, 6.985], [4.934, 2.812, 7.717], [12.315, 12.85, 8.989], [9.015, 11.319, 7.398], [2.058, 9.355, 13.094], [11.039, 1.043, 2.797], [1.386, 3.17, 4.823], [10.967, 5.365, 11.003], [8.715, 12.267, 0.604], [1.661, 0.617, 2.393], [12.526, 9.409, 1.032], [5.229, 12.895, 1.665], [8.818, 6.004, 11.69], [12.444, 9.674, 6.92], [2.239, 0.728, 0.093], [5.968, 5.948, 9.069], [6.857, 10.893, 4.123], [13.116, 6.576, 5.042], [7.348, 8.946, 0.398], [0.574, 8.556, 5.752], [3.03, 11.344, 4.71], [5.336, 6.027, 0.299], [10.805, 9.479, 10.285], [12.369, 6.57, 12.462], [9.142, 7.904, 5.232], [12.047, 4.421, 2.072], [9.24, 7.276, 7.488], [12.185, 12.595, 12.937], [11.125, 8.091, 2.322], [13.568, 13.052, 5.106], [9.178, 10.195, 13.172], [8.843, 5.546, 0.401], [13.027, 4.324, 8.062], [3.115, 3.977, 11.734], [1.996, 1.06, 7.872], [10.593, 11.062, 3.867], [1.783, 12.541, 10.902], [8.783, 3.15, 8.914]]}}, "structure_relaxed_by_dft": {"cubic_cell_side_angstrom": 13.591, "positions_angstrom": {"Ge": [[4.383, 4.449, 7.023], [8.545, 10.321, 5.297], [0.248, 1.218, 6.286], [3.519, 6.178, 1.98], [8.68, 2.34, 11.093], [11.491, 6.353, 0.896], [0.52, 4.681, 6.129], [6.645, 3.728, 9.162], [10.23, 0.225, 12.75], [4.819, 10.756, 5.708], [5.114, 9.624, 8.604], [13.552, 0.062, 10.904], [3.557, 13.178, 3.2], [8.978, 9.319, 8.641], [9.312, 2.875, 3.529]], "Sb": [[1.513, 12.037, 8.385], [7.02, 0.797, 3.678], [2.076, 9.111, 1.454], [10.669, 13.352, 5.124], [0.668, 2.912, 13.277], [5.165, 6.705, 11.863]], "Se": [[8.894, 13.574, 10.804], [12.38, 8.338, 9.186], [3.51, 8.061, 3.394], [7.004, 9.145, 9.983], [1.569, 6.676, 0.73], [7.435, 2.829, 2.078], [3.194, 8.786, 9.719], [3.633, 4.116, 3.166], [4.965, 11.89, 7.818], [6.472, 3.172, 11.479], [8.258, 2.274, 5.552], [5.08, 11.425, 13.538], [0.068, 2.424, 10.788], [4.671, 8.545, 6.544], [3.205, 5.143, 11.16], [10.468, 4.927, 3.799], [10.193, 2.602, 12.899], [5.141, 4.902, 4.791], [4.624, 1.084, 4.689], [2.181, 4.869, 7.827], [12.143, 2.025, 7.784], [5.206, 2.356, 7.886], [12.611, 12.763, 8.906], [8.753, 11.336, 7.413], [3.777, 8.971, 11.985], [10.909, 1.18, 2.937], [0.757, 2.849, 4.66], [10.622, 5.688, 11.084], [9.425, 12.564, 1.032], [1.377, 0.039, 2.318], [13.174, 9.854, 1.662], [5.175, 13.296, 1.416], [9.005, 6.969, 12.156], [12.874, 9.553, 7.136], [2.2, 0.887, 0.253], [5.976, 5.805, 8.22], [6.567, 10.99, 4.146], [0.155, 6.646, 4.827], [6.809, 10.002, 0.646], [1.022, 8.303, 6.287], [2.888, 11.233, 4.399], [5.562, 6.176, 0.736], [10.769, 9.669, 10.187], [12.538, 6.415, 12.33], [8.19, 7.991, 5.496], [12.23, 4.542, 2.279], [9.69, 7.532, 7.234], [12.382, 12.824, 12.797], [11.557, 8.299, 2.286], [13.203, 12.793, 5.209], [8.831, 10.671, 13.301], [9.119, 5.987, 0.704], [12.09, 4.381, 7.315], [3.161, 3.564, 12.937], [2.242, 0.759, 7.409], [10.352, 10.994, 3.966], [2.068, 12.566, 10.89], [9.007, 3.453, 9.011]]}}, "run_times": ["a learned potential's quench at 0.5 K/ps in LAMMPS, 4 melts to a run, 4 runs (400 atoms): 6,714 to 7,541 s each on 4 vCPUs (AMD EPYC).", "a learned potential's quench of 6 small cells in LAMMPS (81 atoms): 173 s on 4 vCPUs (Intel Xeon).", "r²SCAN-D3 relaxation, 6 runs (79 to 81 atoms): 174 to 942 s each on 16 vCPUs (AMD EPYC, Intel Xeon).", "r²SCAN-D3 single point, 6 runs (79 to 81 atoms): 16 to 29 s each on 16 vCPUs (AMD EPYC, Intel Xeon).", "HSE06 single point, 6 runs (79 to 81 atoms): 31 to 87 s each on 16 vCPUs (AMD EPYC, Intel Xeon)."]}